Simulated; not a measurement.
{"material": "P2₁/c La₂SiO₅(010) on P-1 Te₃SeO₈(001)", "family": "junctions of semiconductors and insulators", "design": {"substrate": "Te3SeO8", "film": "La2SiO5", "fit": 1}, "method": "One abrupt interface between two stoichiometric slabs in vacuum, at 0 K, with the film strained to the substrate. Indices are on the axes of each space group's standard setting. Each crystal was relaxed beforehand in r²SCAN+rVV10 in VASP. The learned potential PET-MAD ranked its faces and endings, and with D3 chose the arrangement, and but for magnetic metals and some other magnets set the film's thinning and inner displacements and each slab's far face, which DFT holds as they are. r²SCAN+rVV10 in our DFT code (PAW, 480 eV, dipole correction) relaxed up to 6 Å on each side of the interface, and the same atoms of each slab alone, for up to three pairs of endings. The values are those of the pair with the highest work of separation less the cost of its two cuts, which is the potential's less what the bare slabs gain in DFT. Band edges are those of the unstrained bulk crystals in HSE06, plus any spin–orbit shift from r²SCAN in VASP, lined up by the atoms' potentials in each slab's middle, and followed to the interface along any field there.", "check_against_measurements": {"summary": "The valence offsets were compared with published measurements on 103 pairs, whatever face was measured, and the conduction offsets on 40, many of them derived from measured gaps. They were 0.91 and 0.93 eV off (root mean square). Half of the valence offsets were within 0.38 eV, but 19 missed by over 1 eV, and the worst by 3.9 eV. Sorted afterwards, those with a face that is said to be made neutral by a partly filled plane, or with a warning of a field, did no better than predicting no change, and those with a gap of over 6 eV were about 1.2 eV off. The work and the dipole are unchecked. About a fifth of the library was added after this comparison: most of its magnets, ordered alloys and semimetals, every crystal of over 24 atoms, and those with Pr, Nd or a noble gas.", "properties": {"valence offset": {"bar": "missed, with a mean error in a change of 0.92 eV, against a bar of 0.35 and 1.76 for predicting no change", "least_change_taken_as_resolved": "0.95 eV"}, "conduction offset": {"bar": "missed, with a mean error in a change of 0.70 eV, against a bar of 0.35 and 1.42 for predicting no change", "least_change_taken_as_resolved": "0.95 eV"}}}, "warnings": ["Only those faces of La₂SiO₅ that have small cells were tried, so it may have one of lower energy.", "Nothing tests how far the two crystals would react in time, or whether this interface could be grown. Other faces, endings or oxygen contents can give very different values."], "caution": "Some of these results are doubtful; see the notes after them.", "substrate": {"formula": "Te3SeO8", "space_group": "P-1", "lattice_lengths_A": [4.82, 6.884, 11.48], "face": "(001)", "cells_in_the_ending": 1, "outer_planes_before_relaxing": "SeO, O at 0.8 Å, TeO₂ at 1.5 Å, TeO₂ at 2.8 Å", "on_the_relaxed_bare_face": "each element's outermost atom lies at a depth of 0.0 Å for O, 0.2 Å for Se and 1.3 Å for Te", "hse06_gap_eV": 3.92, "r2scan_rvv10_gap_without_spin_orbit_coupling_eV": 3.23, "spin_orbit_coupling_included": true, "bare_ionisation_energy_eV": 6.85, "bare_electron_affinity_eV": 2.93}, "film": {"formula": "La2SiO5", "space_group": "P2_1/c", "lattice_lengths_A": [9.279, 7.502, 7.012], "face": "(010)", "cells_in_the_ending": 1, "outer_planes_before_relaxing": "O, La₂O₂ at 0.8 Å, SiO at 1.3 Å, O at 1.6 Å", "on_the_relaxed_bare_face": "each element's outermost atom lies at a depth of 0.0 Å for O, 0.7 Å for La and 1.1 Å for Si", "note": "The lattice lengths are the unstrained crystal's, and the bare levels the strained film's.", "hse06_gap_eV": 6.24, "r2scan_rvv10_gap_without_spin_orbit_coupling_eV": 5.07, "spin_orbit_coupling_included": true, "bare_ionisation_energy_eV": 7.21, "bare_electron_affinity_eV": 0.97}, "fit": "1 cell of La₂SiO₅(010) on 2 of Te₃SeO₈(001), with [001] along [010], in 62.3 Å² and 176 atoms; the film is strained by +3.9% and −2.8% in the plane and −0.6% along its normal", "values": {"valence_offset_eV": -0.16, "conduction_offset_eV": 2.17, "work_of_separation_J_per_m2": 0.75, "shortest_distance_across_A": 2.16, "interface_dipole_eV": 0.21, "alignment": "straddling (type I), with the lower conduction edge in Te₃SeO₈ and the higher valence edge in Te₃SeO₈"}, "standard_errors": {}, "definitions": {"valence_offset_eV": "The film's valence edge less the substrate's.", "conduction_offset_eV": "The film's conduction edge less the substrate's.", "work_of_separation_J_per_m2": "The energy to part the interface into two relaxed slabs, with the film still strained.", "shortest_distance_across_A": "The shortest distance between an atom of the substrate and one of the film.", "interface_dipole_eV": "How far joining raises the film's levels against the substrate's, from where a common vacuum level puts them."}, "search": ["the learned potential PET-MAD, with D3's dispersion, relaxed 32 placings, and has a work of separation of 0.85 J/m² for this one", "Te₃SeO₈ ends, before relaxing and in one cell of its face, in SeO, O at 0.8 Å, TeO₂ at 1.5 Å, TeO₂ at 2.8 Å", "La₂SiO₅ ends, before relaxing and in one cell of its face, in O, La₂O₂ at 0.8 Å, SiO at 1.3 Å, O at 1.6 Å"], "other_endings": [], "bonding": "shortest distance across 2.16 Å (O–Te, the film's atom first); contacts within 1.17 times their covalent radii and 0.7 Å of both atoms' shortest: O–Te 1.6 per nm² at 2.16 Å, La–O 8.0 per nm² at 2.61–2.94 Å", "structure": {"cell_A": [[2.375, 6.462, 0.0], [-9.64, 0.0, 0.0], [0.0, 0.0, 53.76]], "symbols": "O Se O Te O O Te O O Te O O O O Te O O Te O O Te O Se O O Se O Te O O Te O O Te O O O O Te O O Te O O Te O Se O O Se O Te O O Te O O Te O O O O Te O O Te O O Te O Se O O Se O Te O O Te O O Te O O O O Te O O Te O O Te O Se O O La O O La Si O O O O Si La O O La O O La O O La Si O O O O Si La O O La O O La O O La Si O O O O Si La O O La O O La O O La Si O O O O Si La O O La O O La O O La Si O O O O Si La O O La O", "substrate_atoms": 96, "positions_from_the_learned_potential_A": [[-3.02, 0.98, 6.9], [-1.79, 2.13, 7.17], [-2.67, 3.5, 7.73], [-1.68, 6.08, 8.26], [-0.09, 5.04, 8.3], [-1.02, 1.57, 8.57], [0.9, 3.76, 9.55], [-3.54, 0.81, 9.69], [-2.64, 5.16, 9.81], [-2.0, 1.0, 10.9], [-2.48, 2.85, 10.95], [0.04, 4.71, 11.12], [-3.13, 0.48, 12.37], [-0.58, 2.31, 12.5], [-1.09, 4.14, 12.57], [-0.46, 0.02, 13.66], [0.45, 4.36, 13.76], [-4.0, 1.39, 13.93], [-2.06, 3.56, 14.89], [-3.0, 0.09, 15.14], [0.97, 5.53, 15.19], [-0.43, 1.63, 15.77], [-1.32, 3.0, 16.32], [-0.07, 4.16, 16.57], [1.99, 5.75, 18.07], [-3.95, 0.44, 18.32], [-0.03, 1.82, 18.87], [0.95, 4.38, 19.45], [-2.27, 3.36, 19.5], [-0.84, 6.35, 19.75], [-1.28, 2.06, 20.71], [1.47, 5.55, 20.88], [0.01, 3.43, 20.98], [-1.81, 5.77, 22.06], [0.12, 1.14, 22.14], [-2.15, 2.97, 22.27], [1.86, 5.32, 23.63], [-2.69, 0.53, 23.61], [-3.19, 2.42, 23.76], [-0.27, 4.77, 25.21], [-1.72, 2.6, 24.94], [0.92, 6.24, 25.11], [-8.79, 1.29, 25.6], [-3.0, 4.67, 26.23], [-1.39, 3.8, 26.68], [-0.97, 5.34, 28.0], [-3.21, 0.67, 27.87], [-1.53, 0.63, 27.93], [-7.84, 0.98, 6.9], [-6.61, 2.13, 7.17], [-7.49, 3.5, 7.73], [-6.5, 6.08, 8.26], [-4.91, 5.04, 8.3], [-5.84, 1.57, 8.57], [-3.92, 3.76, 9.55], [-8.36, 0.81, 9.69], [-7.46, 5.16, 9.81], [-6.82, 1.0, 10.9], [-7.3, 2.85, 10.95], [-4.78, 4.71, 11.12], [-7.95, 0.48, 12.37], [-5.4, 2.31, 12.5], [-5.91, 4.14, 12.57], [-5.28, 0.02, 13.66], [-4.37, 4.36, 13.76], [-8.82, 1.39, 13.93], [-6.88, 3.56, 14.89], [-7.82, 0.09, 15.14], [-3.85, 5.53, 15.19], [-5.25, 1.63, 15.77], [-6.14, 3.0, 16.32], [-4.89, 4.16, 16.57], [-2.83, 5.75, 18.07], [-8.77, 0.44, 18.32], [-4.85, 1.82, 18.87], [-3.87, 4.38, 19.45], [-7.09, 3.36, 19.5], [-5.66, 6.35, 19.75], [-6.1, 2.06, 20.71], [-3.35, 5.55, 20.88], [-4.81, 3.43, 20.98], [-6.63, 5.77, 22.06], [-4.7, 1.14, 22.14], [-6.97, 2.97, 22.27], [-2.91, 5.16, 23.56], [-7.39, 0.56, 23.43], [-8.09, 2.33, 23.7], [-5.19, 4.86, 24.84], [-6.49, 2.62, 24.87], [-3.79, 6.13, 25.05], [-3.58, 0.91, 26.25], [-7.39, 5.0, 26.53], [-6.01, 3.75, 26.33], [-4.74, 6.45, 27.15], [-8.41, 1.16, 27.26], [-7.49, 2.59, 27.52], [-5.07, 2.07, 46.86], [-3.65, 0.61, 45.68], [-7.71, 2.7, 46.17], [0.83, 6.05, 46.03], [0.05, 1.2, 46.22], [-6.17, 2.42, 45.76], [-1.98, 2.31, 46.23], [-2.21, 4.84, 45.38], [-6.07, 1.13, 44.71], [-5.82, 3.68, 44.73], [-1.96, 3.3, 44.94], [1.53, 4.54, 44.46], [-8.85, 0.01, 44.37], [-0.47, 2.94, 44.3], [-4.21, 5.38, 44.06], [-3.17, 2.89, 43.92], [-4.17, 0.03, 43.24], [-5.4, 2.21, 42.56], [0.8, 6.04, 42.49], [-7.66, 3.15, 42.43], [0.37, 1.37, 42.46], [-0.73, 6.39, 42.05], [-6.91, 0.45, 41.99], [-4.66, 4.4, 41.75], [-3.2, 1.29, 41.18], [-1.14, 5.25, 40.94], [-4.86, 5.78, 40.86], [1.24, 4.38, 40.54], [-0.36, 2.56, 40.52], [-6.41, 6.14, 40.46], [-2.67, 3.48, 40.34], [-3.87, 5.64, 39.6], [-5.05, 2.41, 39.59], [-3.86, 0.25, 38.85], [-7.6, 2.91, 38.73], [0.83, 5.79, 38.68], [0.05, 1.15, 38.65], [-6.05, 2.54, 38.33], [-2.33, 2.02, 38.26], [-2.02, 4.52, 38.02], [-5.96, 1.17, 37.45], [-5.65, 3.68, 37.21], [-1.93, 3.15, 37.13], [1.61, 4.55, 36.81], [-6.43, 6.37, 36.78], [-0.38, 2.78, 36.73], [-4.12, 5.45, 36.61], [-2.92, 3.29, 35.87], [-4.11, 0.06, 35.86], [-5.31, 2.22, 35.12], [0.81, 6.01, 35.01], [-7.62, 3.14, 34.95], [0.42, 1.32, 34.92], [-0.74, 6.38, 34.6], [-6.84, 0.45, 34.53], [-4.78, 4.41, 34.29], [-3.26, 1.31, 33.75], [-1.13, 5.26, 33.48], [-4.9, 5.78, 33.41], [1.28, 4.33, 32.97], [-0.36, 2.57, 33.08], [-6.45, 6.12, 33.04], [-2.67, 3.5, 32.9], [-3.89, 5.67, 32.17], [-4.92, 2.56, 31.99], [-3.81, 0.31, 31.48], [-7.53, 2.74, 31.27], [0.83, 5.74, 31.14], [0.12, 1.17, 31.1], [-5.98, 2.49, 30.75], [-2.24, 2.05, 30.78], [-2.1, 4.58, 30.64], [-5.7, 1.02, 30.07], [-5.77, 3.64, 29.63], [-1.78, 3.24, 29.77], [1.6, 4.67, 29.17], [-6.32, 6.26, 29.53], [-0.2, 3.03, 29.48], [-4.22, 5.39, 29.46], [-2.68, 3.32, 28.4]], "relaxed_positions_A": [[-3.02, 0.98, 6.9], [-1.79, 2.13, 7.17], [-2.67, 3.5, 7.73], [-1.68, 6.08, 8.26], [-0.09, 5.04, 8.3], [-1.02, 1.57, 8.57], [0.9, 3.76, 9.55], [-3.54, 0.81, 9.69], [-2.64, 5.16, 9.81], [-2.0, 1.0, 10.9], [-2.48, 2.85, 10.95], [0.04, 4.71, 11.12], [-3.13, 0.48, 12.37], [-0.58, 2.31, 12.5], [-1.09, 4.14, 12.57], [-0.46, 0.02, 13.66], [0.45, 4.36, 13.76], [-4.0, 1.39, 13.93], [-2.06, 3.56, 14.89], [-3.0, 0.09, 15.14], [0.97, 5.53, 15.19], [-0.43, 1.63, 15.77], [-1.32, 3.0, 16.32], [-0.07, 4.16, 16.57], [1.99, 5.75, 18.07], [-3.95, 0.44, 18.32], [-0.03, 1.82, 18.87], [0.95, 4.38, 19.45], [-2.27, 3.36, 19.5], [-0.84, 6.35, 19.75], [-1.28, 2.06, 20.71], [1.47, 5.55, 20.88], [0.01, 3.43, 20.98], [-1.81, 5.77, 22.06], [0.12, 1.14, 22.14], [-2.15, 2.97, 22.27], [1.87, 5.31, 23.61], [-2.67, 0.53, 23.57], [-3.17, 2.4, 23.77], [-0.28, 4.79, 25.18], [-1.72, 2.6, 24.94], [0.94, 6.21, 25.09], [-8.8, 1.3, 25.58], [-2.98, 4.67, 26.2], [-1.37, 3.8, 26.69], [-0.95, 5.37, 27.94], [-3.22, 0.71, 27.83], [-1.55, 0.68, 27.79], [-7.84, 0.98, 6.9], [-6.61, 2.13, 7.17], [-7.49, 3.5, 7.73], [-6.5, 6.08, 8.26], [-4.91, 5.04, 8.3], [-5.84, 1.57, 8.57], [-3.92, 3.76, 9.55], [-8.36, 0.81, 9.69], [-7.46, 5.16, 9.81], [-6.82, 1.0, 10.9], [-7.3, 2.85, 10.95], [-4.78, 4.71, 11.12], [-7.95, 0.48, 12.37], [-5.4, 2.31, 12.5], [-5.91, 4.14, 12.57], [-5.28, 0.02, 13.66], [-4.37, 4.36, 13.76], [-8.82, 1.39, 13.93], [-6.88, 3.56, 14.89], [-7.82, 0.09, 15.14], [-3.85, 5.53, 15.19], [-5.25, 1.63, 15.77], [-6.14, 3.0, 16.32], [-4.89, 4.16, 16.57], [-2.83, 5.75, 18.07], [-8.77, 0.44, 18.32], [-4.85, 1.82, 18.87], [-3.87, 4.38, 19.45], [-7.09, 3.36, 19.5], [-5.66, 6.35, 19.75], [-6.1, 2.06, 20.71], [-3.35, 5.55, 20.88], [-4.81, 3.43, 20.98], [-6.63, 5.77, 22.06], [-4.7, 1.14, 22.14], [-6.97, 2.97, 22.27], [-2.9, 5.17, 23.54], [-7.41, 0.55, 23.41], [-8.08, 2.31, 23.71], [-5.19, 4.85, 24.84], [-6.49, 2.6, 24.87], [-3.77, 6.1, 25.06], [-3.72, 0.97, 26.24], [-7.41, 4.97, 26.49], [-6.01, 3.74, 26.31], [-4.76, 6.43, 27.13], [-8.41, 1.16, 27.25], [-7.47, 2.58, 27.52], [-5.07, 2.1, 46.84], [-3.65, 0.64, 45.66], [-7.71, 2.72, 46.15], [0.82, 6.08, 46.01], [0.05, 1.23, 46.2], [-6.17, 2.44, 45.74], [-1.98, 2.34, 46.21], [-2.21, 4.87, 45.36], [-6.07, 1.16, 44.7], [-5.82, 3.71, 44.72], [-1.97, 3.33, 44.92], [1.53, 4.57, 44.44], [-8.85, 0.04, 44.36], [-0.47, 2.97, 44.28], [-4.22, 5.4, 44.04], [-3.18, 2.92, 43.9], [-4.17, 0.06, 43.22], [-5.4, 2.24, 42.54], [0.8, 6.07, 42.47], [-7.67, 3.18, 42.41], [0.37, 1.4, 42.45], [-0.74, 6.41, 42.03], [-6.91, 0.48, 41.97], [-4.67, 4.43, 41.74], [-3.21, 1.32, 41.16], [-1.14, 5.28, 40.92], [-4.86, 5.8, 40.84], [1.24, 4.41, 40.52], [-0.37, 2.59, 40.5], [-6.42, 6.17, 40.44], [-2.68, 3.51, 40.33], [-3.87, 5.67, 39.59], [-5.06, 2.44, 39.57], [-3.86, 0.27, 38.83], [-7.6, 2.94, 38.72], [0.82, 5.82, 38.66], [0.05, 1.17, 38.64], [-6.05, 2.57, 38.32], [-2.33, 2.04, 38.24], [-2.02, 4.55, 38.0], [-5.96, 1.2, 37.43], [-5.65, 3.71, 37.19], [-1.93, 3.18, 37.12], [1.61, 4.58, 36.79], [-6.43, 6.4, 36.77], [-0.38, 2.81, 36.72], [-4.12, 5.48, 36.6], [-2.92, 3.32, 35.86], [-4.12, 0.08, 35.84], [-5.31, 2.25, 35.1], [0.8, 6.04, 34.99], [-7.62, 3.17, 34.93], [0.42, 1.35, 34.91], [-0.75, 6.41, 34.59], [-6.84, 0.48, 34.51], [-4.78, 4.44, 34.27], [-3.26, 1.33, 33.72], [-1.12, 5.29, 33.45], [-4.9, 5.81, 33.4], [1.27, 4.37, 32.99], [-0.36, 2.61, 33.04], [-6.45, 6.14, 33.0], [-2.67, 3.53, 32.91], [-3.9, 5.7, 32.14], [-4.92, 2.59, 31.94], [-3.83, 0.34, 31.47], [-7.53, 2.8, 31.22], [0.83, 5.77, 31.09], [0.1, 1.21, 31.1], [-5.99, 2.52, 30.71], [-2.25, 2.07, 30.74], [-2.11, 4.61, 30.59], [-5.72, 1.05, 30.04], [-5.78, 3.66, 29.56], [-1.78, 3.27, 29.74], [1.6, 4.67, 29.19], [-6.33, 6.29, 29.51], [-0.22, 3.05, 29.43], [-4.24, 5.41, 29.48], [-2.67, 3.34, 28.35]], "largest_force_eV_per_A": 0.2}, "notes_on_the_results": {"warnings": ["The joined cell has rearranged, moving an atom of O in Te₃SeO₈ by 1.9 Å, and another search could end elsewhere."]}, "run_times": ["structure search with the learned potential PET-MAD and D3 (176 atoms): 475 s on 16 vCPUs (AMD EPYC).", "r²SCAN+rVV10 potentials and edges of a bulk crystal in our DFT code, 2 runs (24 to 32 atoms): 10 to 19 s each on 16 vCPUs (AMD EPYC, Intel Xeon).", "HSE06 band edges of a bulk crystal in our DFT code (24 atoms): 25 s on 16 vCPUs (AMD EPYC).", "HSE06 band edges of a bulk crystal in our DFT code (32 atoms): 12 s on 60 vCPUs (AMD EPYC).", "r²SCAN+rVV10 relaxation of a slab in our DFT code, 3 runs (80 to 176 atoms): 100 to 1,810 s each on 16 vCPUs (Intel Xeon).", "r²SCAN+rVV10 single point of a slab in our DFT code, 3 runs (80 to 176 atoms): 87 to 496 s each on 16 vCPUs (Intel Xeon)."]}